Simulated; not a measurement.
{"series": "Local modes of v_As–H_i in zinc-blende GaAs, by charge", "what_changes": "the charge", "about": "These values are gathered from the members' own records, and the series may have further members that aren't given here. A pair of members is compared in the methods that have both. The methods disagree on it if two put it in opposite orders, each by more than any stated margin, and it's otherwise too close to tell if one is within that margin. Signs are counted likewise. A percentage is null where the mean size is within the margin. Agreement between methods doesn't show that they're right.", "quantities": [{"quantity": "the harmonic wavenumber of the highest local vibrational mode of the defect's light atoms and their neighbours, in cm⁻¹", "methods_and_checks": ["Plane-wave PAW DFT in VASP, by finite displacements, in cells of 64 to 224 sites. Each method relaxes the defect itself, on one fixed lattice. A mode counts as local only outside the host's phonon bands, so a defect with none may still vibrate faster than one whose mode lies in a gap between them. Another method's value is for the mode that is highest in r²SCAN, though it may not be that method's own highest. It's r²SCAN's value times their ratio, which may be from a smaller cell or fewer k-points. A small v is a vacancy. For modes of H, r²SCAN passed a check against 43 measured lines, mostly stretches, in Si, Ge, III–V and II–VI compounds and oxides. Taking the anharmonic fundamental where one is given, it was 3.3% off on average and 12% at worst, and its changes between defects in one host were 15% off, with the right sign in all 61 that were over 3%. Ten of those stretches have only a harmonic value, which was 5% too high on average. With the same anharmonic shifts, HSE06 was about 4% off (mostly too high), PBEsol 6% (mostly too low) and RPBE 3%."], "members": [{"member": "0", "note": "In r²SCAN it lies 531% above the host's phonon bands. The light atom with the largest share is H (99%), which is nearest to Ga at 1.57 Å.", "r²SCAN": 1798.0, "HSE06": 1797.0, "PBEsol": 1696.0, "RPBE": 1728.0}, {"member": "+2", "note": "In r²SCAN it lies 476% above the host's phonon bands. The light atom with the largest share is H (99%), which is nearest to Ga at 1.61 Å.", "r²SCAN": 1641.0, "HSE06": 1638.0, "PBEsol": 1566.0, "RPBE": 1531.0}], "agreement": {"margin": 10.0, "all methods": {"on_each_member's_sign": {"agree": 2, "disagree": 0}, "on_each_pair's_order": {"agree": 1, "disagree": 0}}, "HSE06 against r²SCAN": {"on_each_member's_sign": {"agree": 2, "disagree": 0}, "on_each_pair's_order": {"agree": 1, "disagree": 0}, "mean_difference": -2.0, "mean_absolute_difference_as_percent_of_the_mean_size": 0.1, "mean_absolute_difference_in_changes_between_members_as_percent_of_their_mean_size": 1.3}, "PBEsol against r²SCAN": {"on_each_member's_sign": {"agree": 2, "disagree": 0}, "on_each_pair's_order": {"agree": 1, "disagree": 0}, "mean_difference": -88.5, "mean_absolute_difference_as_percent_of_the_mean_size": 5.1, "mean_absolute_difference_in_changes_between_members_as_percent_of_their_mean_size": 17.2}, "RPBE against r²SCAN": {"on_each_member's_sign": {"agree": 2, "disagree": 0}, "on_each_pair's_order": {"agree": 1, "disagree": 0}, "mean_difference": -90.0, "mean_absolute_difference_as_percent_of_the_mean_size": 5.2, "mean_absolute_difference_in_changes_between_members_as_percent_of_their_mean_size": 25.5}}}]}